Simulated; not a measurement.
{"formula": "HfNbSe4", "space_group": "C2/m", "property": "plasma frequency and Fermi velocity", "method": {"name": "r²SCAN+rVV10", "program": "The DFT code and BoltzTraP2 26.3.1", "known_error": "In our tests on 28 metals, its plasma frequencies missed the measured ones by 13% in the median and were mostly too high, most of all in the magnets Fe and FeSn, at 1.7 and 2.6 times the measured."}, "notes": ["BoltzTraP2 interpolated the bands from 414 irreducible k-points. The sums over the Fermi surface are at 300 K, without spin–orbit coupling. The plasma frequency is Drude's, unscreened. All electrons are taken to have one mean free path λ, which isn't calculated. Correlations that make electrons heavier are left out."], "structure": {"cell": {"a": 13.91, "b": 3.607, "c": 6.282, "beta": 116.56}, "sites": [["Hf", "2a", 0, 0, 0], ["Nb", "2d", 0, 0.5, 0.5], ["Se", "4i", 0.1288, 0, 0.7907], ["Se", "4i", 0.3706, 0, 0.6994]], "relaxed_in": "r²SCAN+rVV10", "starting_structure": "a guess, made by putting other elements into a structure that a learned potential had relaxed, and scaling its cell"}, "values": {"plasma_frequency_eV": 3.27, "rms_fermi_velocity_1e5_m_per_s": 4.95, "resistivity_times_mean_free_path_1e-16_ohm_m2": 23.5, "lowest_plasma_frequency_eV": 1.16, "highest_plasma_frequency_eV": 4.17, "resistivity_times_mean_free_path_along_best_axis_1e-16_ohm_m2": 15.0, "resistivity_times_mean_free_path_along_worst_axis_1e-16_ohm_m2": 175}, "ground_state": {"method": "r²SCAN+rVV10", "program": "dft", "energy_above_hull_meV_per_atom": 63, "magnetic_order": "none"}, "notes_on_the_results": {"notes": ["The plasma frequency is 4.17 eV along b, 3.64 along c and 1.16 normal to the bc plane, with a root mean square of 3.27. On their own k-mesh, these sums have 0.39 states per eV and atom at the Fermi level.", "The resistivity times λ is 15.0 × 10⁻¹⁶ Ω m² along b, 18.1 along c and 175 normal to the bc plane, with a harmonic mean of 23.5."]}, "run_times": {"this_property": ["r²SCAN+rVV10 single point with band energies, 3 runs (6 atoms, 384 k-points): from 9 s (bands at 146 k-points) to 13 s (bands at 320 k-points) on 16 vCPUs, summing to 34 s.", "BoltzTraP2, band interpolation and Boltzmann transport, 2 runs (6 atoms, 4 bands): 4 s (146 irreducible k-points) and 4 s (414 irreducible k-points) on 4 vCPUs (AMD EPYC).", "Together these used 9.6 vCPU-minutes."]}}